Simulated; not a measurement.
{"property": "local vibrational modes of a defect", "host": "wurtzite AlN", "formula": "AlN", "defect": "C on a site of N paired with Ge on a site of Al", "symbol": "C_N–Ge_Al", "charge": "0", "space_group_of_the_host": "P6_3mc", "series": ["Local modes of C on a site of N paired with another defect, in wurtzite AlN", "Local modes of C_N–Ge_Al in wurtzite AlN, by charge", "Local modes of C_N–Ge_Al(0) across hosts"], "method": "Every value is calculated by DFT, and not measured, in the plane-wave PAW program VASP 6.6.1, and is in the meta-GGA r²SCAN unless it's under another method's name. The cell has 72 sites, on the lattice of r²SCAN in our DFT code, with one mean-value k-point, a cutoff of 500 eV and the PAW files Al, C_GW_new, Ge_d and N_GW_new. Each run began with a rough one in PBEsol. The form and spin that it starts from were the lowest at this charge in HSE06, in a search of many sites, shapes and spins in our DFT code, on an earlier build, in which this charge is stable for some Fermi levels. That leaves out states whose carrier spreads into the host's bands. Such a search misses a lower form in about 4% of cases. r²SCAN relaxed that start, and moved the light atom (C#1) by ±0.02 Å along three axes. The other force constants began as the perfect supercell's in r²SCAN, with guessed springs for new bonds. Those that a local mode needs were then calculated, by further moves along it, until at least 95% of it lay along calculated moves. That analysis is by our own code. To compare methods, the screened hybrid HSE06 and the GGAs PBEsol and RPBE were each set to relax the defect in that cell, and to move one light atom there along its stiffest axis. All keep that one lattice. Each method's own would change its values. There is no dispersion term, spin–orbit coupling, temperature or zero-point expansion of the lattice.", "lab_check": "For modes of heavier atoms, r²SCAN passed a check against 45 measured lines in semiconductors, with none in an oxide. It found no mode for one. Its harmonic values of the rest were 2.0% off on average and 9% at worst, and its changes between defects in one host were 8% off, with the right sign in 269 of the 270 that were over 3%. HSE06 was about 2% off, and PBEsol and RPBE 3 to 4% too low. Over both H and heavier atoms, 45 isotope shifts were 4.6% off. Most of the measured lines were read in abstracts, reviews and tables, and no mode in a gap of the host's bands was among them.", "known_error": "In 95 defects in oxides, nitrides and other crystals with wide gaps, a cell of about twice this size changed local modes by 0.5% on average and 2.6% at most, but for one that relaxed otherwise. A 2×2×2 k-mesh changed those of about 120 defects by 0.2% on average and 3% at most. Harder PAW files at 950 eV changed 115 defects' modes by 0.5% on average and 7% at most. Moving every atom changed three defects' by at most 0.2%. A mode near a band's edge can count as local in one cell and not in another, and one can be missed if it's weakly localised, above all in a gap, or if it lies mostly on a displaced neighbour. Under 1,000 cm⁻¹ HSE06's values, which come from its forces, are now and then rough. ", "definitions": "A local mode here lies outside the perfect crystal's phonon bands (over 1% above their top, or in a gap and 2.5% clear of them), and has at least 30% of its kinetic energy on the light atoms and their neighbours. The defect's other atoms may have modes of their own, which are given apart, and only where they were calculated and lie over 2% above the bands. The point group is that of the atoms within about 3 Å of the defect, to 0.05 Å. Modes that it makes degenerate are given as one, at their mean, since the cell's shape and its k-points can split them, and can lower the point group too. Wavenumbers are harmonic unless they're called anharmonic, and are for each element's commonest isotope. Whether a mode shows in infrared absorption or Raman scattering isn't calculated. A light atom's force constants and own wavenumbers are with every other atom held, along its three principal axes, and aren't lines of a spectrum. Its quartiles are those of the wavenumbers among which its kinetic energy along that axis is shared once all atoms move. Inside the host's bands these are rough, since they rest mostly on the perfect crystal's force constants, and are no sharp lines. A small v is a vacancy.", "structure_in_r²SCAN": {"shape": "One C lies on a 4-fold site of N, with 1 Ge at 1.85 Å and 3 Al at 1.92 to 1.94 Å. One Ge lies on a 4-fold site of Al, with 1 C at 1.85 Å and 3 N at 1.91 to 1.92 Å. Those two atoms are 1.85 Å apart.", "point_group": "Cs", "atoms_Å": {"C#1": "0.000 0.000 0.000", "Ge#2": "1.520 0.877 0.575", "Al#3": "-1.585 0.909 0.591", "Al#4": "-0.005 -1.827 0.591", "Al#5": "-0.009 -0.005 -1.938"}, "largest_force_left_eV/Å": 0.007}, "electrons_in_r²SCAN": {"net_spin_μB": 0, "least_gap_within_one_spin_at_the_k_point_eV": 5.09, "energies_of_other_net_spins_above_it_unrelaxed_eV": {"2 μB": 5.22}}, "top_of_the_host's_phonon_bands_in_r²SCAN": "898 cm⁻¹, from the force constants of a perfect cell of 160 sites. Those lack the long-range field of the longest longitudinal optical waves, which may lie higher, or in a gap. Without that field a gap among the optical bands can also close, and a mode in it then isn't listed.", "local_modes": "In r²SCAN none was found about C#1, whose motion is shared among the host's own modes, or only weakly localised.", "light_atoms_in_r²SCAN": [{"atom": "C#1", "neighbours_Å": {"Ge#2": 1.847, "Al#3": 1.92, "Al#4": 1.92, "Al#5": 1.938}, "principal_axes": [{"axis": "-0.84 -0.48 -0.25", "force_constant_eV/Å²": 29.7, "own_wavenumber_cm⁻¹": 821, "quartiles_cm⁻¹": [800, 890, 890]}, {"axis": "-0.50 0.87 0.01", "force_constant_eV/Å²": 24.4, "own_wavenumber_cm⁻¹": 743, "quartiles_cm⁻¹": [720, 780, 850]}, {"axis": "-0.21 -0.13 0.97", "force_constant_eV/Å²": 22.5, "own_wavenumber_cm⁻¹": 714, "quartiles_cm⁻¹": [690, 770, 770]}]}], "own_wavenumber_of_C#1_along_its_stiffest_axis": {"by_method_cm⁻¹": {"r²SCAN": 821, "HSE06": 826, "PBEsol": 807, "RPBE": 807}, "methods'_range_as_%_of_their_mean": 2.3}, "bonds_by_method_Å": {"C#1–Ge#2": {"r²SCAN": 1.847, "HSE06": 1.847, "PBEsol": 1.847, "RPBE": 1.852}}, "host_crystal": {"primitive_cell_Å": ["3.1071 0.0000 0.0000", "-1.5536 2.6908 0.0000", "0.0000 0.0000 4.9789"], "supercell_matrices": {"72 sites": [[-3, -1, -1], [3, 1, -1], [0, -3, 1]]}}, "run_times": ["r²SCAN relaxation, force constants and local modes, in VASP, in the small cell (72 atoms): 790 s on 16 vCPUs (AMD EPYC).", "HSE06 relaxation and displacements, in VASP, in the small cell (72 atoms): 410 s on 16 vCPUs (AMD EPYC).", "PBEsol relaxation and displacements, in VASP, in the small cell (72 atoms): 71 s on 16 vCPUs (Intel Xeon).", "RPBE relaxation and displacements, in VASP, in the small cell (72 atoms): 137 s on 16 vCPUs (AMD EPYC).", "r²SCAN single point at another spin, in VASP, in the small cell (72 atoms): 220 s on 16 vCPUs (AMD EPYC)."]}